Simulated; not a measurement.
{"material": "Cm ScAl₃N₄(010) [wurtzite (11-20)] on P6₃/mmc WS₂(0001)", "family": "junctions of semiconductors and insulators", "design": {"substrate": "WS2", "film": "ScAl3N4", "fit": 1}, "method": "One abrupt interface between two stoichiometric slabs in vacuum, at 0 K, with the film strained to the substrate. Indices are on the axes of each space group's standard setting. Each crystal was relaxed beforehand in r²SCAN+rVV10 in VASP. The learned potential PET-MAD ranked its faces and endings, and with D3 chose the arrangement, and but for magnetic metals and some other magnets set the film's thinning and inner displacements and each slab's far face, which DFT holds as they are. r²SCAN+rVV10 in our DFT code (PAW, 480 eV, dipole correction) relaxed up to 6 Å on each side of the interface, and the same atoms of each slab alone, for up to three pairs of endings. The values are those of the pair with the highest work of separation less the cost of its two cuts, which is the potential's less what the bare slabs gain in DFT. Band edges are those of the unstrained bulk crystals in HSE06, plus any spin–orbit shift from r²SCAN in VASP, lined up by the atoms' potentials in each slab's middle, and followed to the interface along any field there.", "check_against_measurements": {"summary": "The valence offsets were compared with published measurements on 103 pairs, whatever face was measured, and the conduction offsets on 40, many of them derived from measured gaps. They were 0.91 and 0.93 eV off (root mean square). Half of the valence offsets were within 0.38 eV, but 19 missed by over 1 eV, and the worst by 3.9 eV. Sorted afterwards, those with a face that is said to be made neutral by a partly filled plane, or with a warning of a field, did no better than predicting no change, and those with a gap of over 6 eV were about 1.2 eV off. The work and the dipole are unchecked. About a fifth of the library was added after this comparison: most of its magnets, ordered alloys and semimetals, every crystal of over 24 atoms, and those with Pr, Nd or a noble gas.", "properties": {"valence offset": {"bar": "missed, with a mean error in a change of 0.92 eV, against a bar of 0.35 and 1.76 for predicting no change", "least_change_taken_as_resolved": "0.95 eV"}, "conduction offset": {"bar": "missed, with a mean error in a change of 0.70 eV, against a bar of 0.35 and 1.42 for predicting no change", "least_change_taken_as_resolved": "0.95 eV"}}}, "known_limit": "Our DFT code often warns that a k-mesh, which is shifted off Γ, lacks the crystal's symmetry. For 107 bulk crystals with that warning, the HSE06 gaps were within 0.1 eV of VASP's. Its effect on the slabs is untested.", "warnings": ["ScAl₃N₄ is a small ordered cell, which stands for a crystal whose mixed atoms are usually disordered. Its gap and band edges may differ from a random one's by a few tenths of an eV.", "Nothing tests how far the two crystals would react in time, or whether this interface could be grown. Other faces, endings or oxygen contents can give very different values."], "substrate": {"formula": "WS2", "space_group": "P6_3/mmc", "lattice_lengths_A": [3.167, 3.167, 12.419], "face": "(0001)", "cells_in_the_ending": 1, "outer_planes_before_relaxing": "S, W at 1.6 Å", "on_the_relaxed_bare_face": "each element's outermost atom lies at a depth of 0.0 Å for S and 1.6 Å for W", "hse06_gap_eV": 1.5, "r2scan_rvv10_gap_without_spin_orbit_coupling_eV": 1.11, "spin_orbit_coupling_included": true, "bare_ionisation_energy_eV": 5.46, "bare_electron_affinity_eV": 3.95}, "film": {"formula": "ScAl3N4", "space_group": "Cm", "lattice_lengths_A": [11.554, 3.202, 5.592], "face": "(010)", "cells_in_the_ending": 1, "outer_planes_before_relaxing": "ScAl₃N₄, ScAl₃N₄ at 1.6 Å", "on_the_relaxed_bare_face": "each element's outermost atom lies at a depth of 0.0 Å for Sc, 0.1 Å for N and 0.4 Å for Al", "note": "The lattice lengths are the unstrained crystal's, and the bare levels the strained film's.", "hse06_gap_eV": 5.04, "r2scan_rvv10_gap_without_spin_orbit_coupling_eV": 4.23, "spin_orbit_coupling_included": false, "bare_ionisation_energy_eV": 6.05, "bare_electron_affinity_eV": 1.02}, "fit": "2 cells of ScAl₃N₄(010) on 13 of WS₂(0001), with [100] along [7-5-20], in 112.9 Å² and 348 atoms; the film is strained by +2.1% and −2.2% in the plane and +0.2% along its normal", "values": {"valence_offset_eV": -0.73, "conduction_offset_eV": 2.8, "work_of_separation_J_per_m2": 0.42, "shortest_distance_across_A": 2.92, "interface_dipole_eV": -0.14, "alignment": "straddling (type I), with the lower conduction edge in WS₂ and the higher valence edge in WS₂"}, "standard_errors": {}, "definitions": {"valence_offset_eV": "The film's valence edge less the substrate's.", "conduction_offset_eV": "The film's conduction edge less the substrate's.", "work_of_separation_J_per_m2": "The energy to part the interface into two relaxed slabs, with the film still strained.", "shortest_distance_across_A": "The shortest distance between an atom of the substrate and one of the film.", "interface_dipole_eV": "How far joining raises the film's levels against the substrate's, from where a common vacuum level puts them."}, "search": ["the learned potential PET-MAD, with D3's dispersion, relaxed 32 placings, and has a work of separation of 0.59 J/m² for this one", "WS₂ ends, before relaxing and in one cell of its face, in S, W at 1.6 Å", "ScAl₃N₄ ends, before relaxing and in one cell of its face, in ScAl₃N₄, ScAl₃N₄ at 1.6 Å", "ScAl₃N₄'s indices are on its ordered cell's axes, and its (010) is the (11-20) face of its parent wurtzite"], "other_endings": [], "bonding": "shortest distance across 2.92 Å (Sc–S, the film's atom first); contacts within 1.17 times their covalent radii and 0.7 Å of both atoms' shortest: Sc–S 3.5 per nm² at 2.92–3.20 Å", "structure": {"cell_A": [[-3.167, 10.972, 0.0], [-7.919, -8.229, 0.0], [0.0, 0.0, 56.0]], "symbols": "S W S S W S S W S S W S S W S S W S S W S S W S S W S S W S S W S S W S S W S S W S S W S S W S S W S S W S S W S S W S S W S S W S S W S S W S S W S S W S S W S S W S S W S S W S S W S S W S S W S S W S S W S S W S S W S S W S S W S S W S S W S S W S S W S S W S S W S S W S S W S S W S S W S S W S S W S S W S Sc Al Al Al N N N N Sc Al Al Al N N N N Sc Al Al Al N N N N Sc Al Al Al N N N N Sc Al Al Al N N N N Sc Al Al Al N N N N Sc Al Al Al N N N N Sc Al Al Al N N N N Sc Al Al Al N N N N Sc Al Al Al N N N N Sc Al Al Al N N N N Sc Al Al Al N N N N Sc Al Al Al N N N N Sc Al Al Al N N N N Sc Al Al Al N N N N Sc Al Al Al N N N N Sc Al Al Al N N N N Sc Al Al Al N N N N Sc Al Al Al N N N N Sc Al Al Al N N N N Sc Al Al Al N N N N Sc Al Al Al N N N N Sc Al Al Al N N N N Sc Al Al Al N N N N", "substrate_atoms": 156, "positions_from_the_learned_potential_A": [[-4.75, -4.57, 6.85], [-6.34, -3.66, 8.42], [-4.75, -4.57, 9.98], [-6.33, -3.66, 13.03], [-4.75, -4.57, 14.59], [-6.33, -3.66, 16.15], [-4.75, -4.57, 19.24], [-6.33, -3.66, 20.8], [-4.75, -4.57, 22.36], [-6.34, -3.67, 25.4], [-4.75, -4.57, 26.97], [-6.34, -3.65, 28.53], [-6.33, -1.83, 6.85], [-7.92, -0.92, 8.42], [-6.33, -1.83, 9.98], [-7.92, -0.91, 13.03], [-6.33, -1.83, 14.59], [-7.92, -0.91, 16.15], [-6.33, -1.83, 19.24], [-7.92, -0.91, 20.8], [-6.33, -1.83, 22.36], [-7.91, -0.9, 25.4], [-6.33, -1.83, 26.96], [-7.9, -0.94, 28.52], [-7.92, 0.91, 6.85], [-9.5, 1.83, 8.42], [-7.92, 0.91, 9.98], [-9.5, 1.83, 13.03], [-7.92, 0.91, 14.59], [-9.5, 1.83, 16.15], [-7.92, 0.91, 19.24], [-9.5, 1.83, 20.8], [-7.92, 0.91, 22.36], [-9.5, 1.84, 25.43], [-7.92, 0.9, 26.98], [-9.52, 1.81, 28.54], [-3.17, -1.83, 6.85], [-4.75, -0.92, 8.42], [-3.17, -1.83, 9.98], [-4.75, -0.91, 13.03], [-3.17, -1.83, 14.59], [-4.75, -0.91, 16.15], [-3.17, -1.83, 19.24], [-4.75, -0.91, 20.8], [-3.17, -1.83, 22.36], [-4.75, -0.89, 25.4], [-3.16, -1.83, 26.95], [-4.73, -0.95, 28.53], [-4.75, 0.91, 6.85], [-6.34, 1.83, 8.42], [-4.75, 0.91, 9.98], [-6.33, 1.83, 13.03], [-4.75, 0.91, 14.59], [-6.33, 1.83, 16.15], [-4.75, 0.91, 19.24], [-6.33, 1.83, 20.8], [-4.75, 0.91, 22.36], [-6.33, 1.83, 25.44], [-4.75, 0.91, 27.01], [-6.35, 1.83, 28.56], [-6.33, 3.66, 6.85], [-7.92, 4.57, 8.42], [-6.33, 3.66, 9.98], [-7.92, 4.57, 13.03], [-6.33, 3.66, 14.59], [-7.92, 4.57, 16.15], [-6.33, 3.66, 19.24], [-7.92, 4.57, 20.8], [-6.33, 3.66, 22.36], [-7.92, 4.56, 25.43], [-6.35, 3.66, 27.0], [-7.91, 4.6, 28.57], [-1.58, 0.91, 6.85], [-3.17, 1.83, 8.42], [-1.58, 0.91, 9.98], [-3.17, 1.83, 13.03], [-1.58, 0.91, 14.59], [-3.17, 1.83, 16.15], [-1.58, 0.91, 19.24], [-3.17, 1.83, 20.8], [-1.58, 0.91, 22.36], [-3.16, 1.82, 25.44], [-1.58, 0.92, 27.03], [-3.18, 1.84, 28.59], [-3.17, 3.66, 6.85], [-4.75, 4.57, 8.42], [-3.17, 3.66, 9.98], [-4.75, 4.57, 13.03], [-3.17, 3.66, 14.59], [-4.75, 4.57, 16.15], [-3.17, 3.66, 19.24], [-4.75, 4.57, 20.8], [-3.17, 3.66, 22.36], [-4.76, 4.55, 25.41], [-3.16, 3.65, 26.99], [-4.74, 4.61, 28.5], [-4.75, 6.4, 6.85], [-6.34, 7.31, 8.42], [-4.75, 6.4, 9.98], [-6.33, 7.31, 13.03], [-4.75, 6.4, 14.59], [-6.33, 7.31, 16.15], [-4.75, 6.4, 19.24], [-6.33, 7.31, 20.8], [-4.75, 6.4, 22.36], [-6.35, 7.31, 25.38], [-4.75, 6.41, 26.93], [-6.33, 7.32, 28.5], [-9.5, 3.66, 6.85], [-7.92, -6.4, 8.42], [-9.5, 3.66, 9.98], [-7.92, -6.4, 13.03], [-9.5, 3.66, 14.59], [-7.92, -6.4, 16.15], [-9.5, 3.66, 19.24], [-7.92, -6.4, 20.8], [-9.5, 3.66, 22.36], [-7.92, -6.41, 25.45], [-9.5, 3.67, 27.02], [-7.91, -6.37, 28.58], [-7.92, -4.57, 6.85], [-1.58, 4.57, 8.42], [-7.92, -4.57, 9.98], [-1.58, 4.57, 13.03], [-7.92, -4.57, 14.59], [-1.58, 4.57, 16.15], [-7.92, -4.57, 19.24], [-1.58, 4.57, 20.8], [-7.92, -4.57, 22.36], [-1.59, 4.56, 25.41], [-7.92, -4.57, 26.99], [-1.59, 4.6, 28.54], [-9.5, -1.83, 6.85], [-3.17, 7.31, 8.42], [-9.5, -1.83, 9.98], [-3.17, 7.31, 13.03], [-9.5, -1.83, 14.59], [-3.17, 7.31, 16.15], [-9.5, -1.83, 19.24], [-3.17, 7.31, 20.8], [-9.5, -1.83, 22.36], [-3.16, 7.33, 25.39], [-9.5, -1.83, 26.96], [-3.17, 7.3, 28.53], [-3.17, 9.14, 6.85], [-1.58, -0.92, 8.42], [-3.17, 9.14, 9.98], [-1.58, -0.91, 13.03], [-3.17, 9.14, 14.59], [-1.58, -0.91, 16.15], [-3.17, 9.14, 19.24], [-1.58, -0.91, 20.8], [-3.17, 9.14, 22.36], [-1.57, -0.89, 25.42], [-3.17, 9.14, 26.97], [-1.6, -0.94, 28.54], [-6.17, -4.12, 49.15], [-9.0, 4.03, 48.56], [-6.15, 3.37, 48.7], [-9.23, -3.53, 48.68], [-7.21, -5.83, 48.84], [-7.34, 4.74, 48.8], [-2.68, 5.81, 49.08], [-7.6, -2.81, 48.8], [-7.81, 1.29, 47.48], [-7.43, -1.71, 47.34], [-4.34, -2.0, 47.37], [-6.99, 5.88, 47.34], [-8.9, -0.48, 47.34], [-5.76, -0.66, 47.33], [-5.09, -3.72, 47.45], [-5.35, 6.86, 47.29], [-6.24, -4.14, 45.8], [-9.07, 3.8, 45.69], [-5.96, 3.43, 45.73], [-1.45, 4.5, 45.7], [-7.34, -5.91, 45.73], [-7.37, 4.81, 45.73], [-2.76, 5.85, 45.79], [-7.74, -2.7, 45.71], [-7.85, 1.34, 44.14], [-7.5, -1.68, 44.14], [-4.37, -2.05, 44.14], [-7.01, 5.85, 44.14], [-8.94, -0.42, 44.14], [-5.79, -0.69, 44.14], [-5.12, -3.76, 44.14], [-5.39, 6.9, 44.14], [-6.27, -4.14, 42.54], [-9.09, 3.8, 42.54], [-5.96, 3.43, 42.54], [-1.47, 4.48, 42.54], [-7.36, -5.91, 42.54], [-7.37, 4.79, 42.54], [-2.74, 5.84, 42.54], [-7.76, -2.7, 42.54], [-7.85, 1.34, 40.93], [-7.5, -1.68, 40.93], [-4.37, -2.05, 40.93], [-7.01, 5.85, 40.93], [-8.94, -0.42, 40.93], [-5.79, -0.69, 40.93], [-5.12, -3.76, 40.93], [-5.39, 6.9, 40.93], [-6.27, -4.14, 39.33], [-9.09, 3.8, 39.33], [-5.96, 3.43, 39.33], [-1.47, 4.48, 39.33], [-7.36, -5.91, 39.33], [-7.37, 4.79, 39.33], [-2.74, 5.84, 39.33], [-7.76, -2.7, 39.33], [-7.85, 1.34, 37.73], [-7.5, -1.68, 37.72], [-4.37, -2.05, 37.73], [-7.01, 5.85, 37.72], [-8.94, -0.42, 37.73], [-5.79, -0.69, 37.72], [-5.12, -3.76, 37.73], [-5.39, 6.9, 37.72], [-6.25, -4.16, 36.1], [-9.07, 3.8, 36.14], [-5.97, 3.44, 36.13], [-1.47, 4.49, 36.14], [-7.34, -5.92, 36.13], [-7.37, 4.81, 36.13], [-2.76, 5.85, 36.09], [-7.75, -2.72, 36.16], [-7.82, 1.33, 34.42], [-7.48, -1.69, 34.6], [-4.37, -2.04, 34.54], [-6.98, 5.88, 34.56], [-8.91, -0.44, 34.58], [-5.78, -0.67, 34.56], [-5.11, -3.74, 34.46], [-5.35, 6.89, 34.57], [-6.23, -4.17, 32.79], [-8.98, 3.81, 32.98], [-5.89, 3.48, 32.92], [-1.43, 4.49, 32.91], [-7.27, -5.94, 32.95], [-7.31, 4.82, 32.97], [-2.67, 5.87, 32.79], [-7.73, -2.73, 32.98], [-7.75, 1.43, 31.08], [-7.43, -1.41, 31.72], [-4.53, -2.1, 31.57], [-6.84, 6.05, 31.6], [-8.78, -0.24, 31.52], [-5.75, -0.77, 31.52], [-5.02, -3.79, 31.22], [-5.22, 6.8, 31.52], [-2.21, -0.01, 49.15], [-5.04, 8.15, 48.56], [-2.19, 7.48, 48.7], [-5.27, 0.59, 48.68], [-3.25, -1.71, 48.84], [-3.38, 8.85, 48.8], [-6.64, 1.69, 49.08], [-3.64, 1.3, 48.8], [-3.86, 5.4, 47.48], [-3.47, 2.41, 47.34], [-8.3, -6.12, 47.37], [-3.03, 9.99, 47.34], [-4.94, 3.64, 47.34], [-1.8, 3.45, 47.33], [-1.13, 0.39, 47.45], [-9.31, 2.74, 47.29], [-2.28, -0.03, 45.8], [-5.11, 7.92, 45.69], [-9.92, -0.68, 45.73], [-5.41, 0.38, 45.7], [-3.38, -1.8, 45.73], [-3.41, 8.92, 45.73], [-6.72, 1.73, 45.79], [-3.78, 1.41, 45.71], [-3.89, 5.46, 44.14], [-3.54, 2.43, 44.14], [-8.33, -6.17, 44.14], [-3.05, 9.96, 44.14], [-4.98, 3.69, 44.14], [-1.83, 3.42, 44.14], [-1.16, 0.36, 44.14], [-9.35, 2.79, 44.14], [-2.31, -0.03, 42.54], [-5.13, 7.92, 42.54], [-9.92, -0.68, 42.54], [-5.43, 0.36, 42.54], [-3.4, -1.8, 42.54], [-3.41, 8.91, 42.54], [-6.7, 1.73, 42.54], [-3.8, 1.42, 42.54], [-3.89, 5.46, 40.93], [-3.54, 2.43, 40.93], [-8.33, -6.17, 40.93], [-3.05, 9.96, 40.93], [-4.98, 3.69, 40.93], [-1.83, 3.42, 40.93], [-1.16, 0.36, 40.93], [-9.35, 2.79, 40.93], [-2.31, -0.03, 39.33], [-5.13, 7.92, 39.33], [-9.92, -0.68, 39.33], [-5.43, 0.36, 39.33], [-3.4, -1.8, 39.33], [-3.41, 8.91, 39.33], [-6.7, 1.73, 39.33], [-3.8, 1.42, 39.33], [-3.89, 5.46, 37.73], [-3.54, 2.43, 37.72], [-8.33, -6.17, 37.73], [-3.05, 9.96, 37.72], [-4.98, 3.69, 37.73], [-1.83, 3.42, 37.72], [-1.16, 0.36, 37.73], [-9.35, 2.79, 37.72], [-2.29, -0.04, 36.1], [-5.11, 7.91, 36.14], [-9.93, -0.68, 36.13], [-5.43, 0.38, 36.14], [-3.38, -1.8, 36.13], [-3.41, 8.92, 36.14], [-6.72, 1.74, 36.09], [-3.79, 1.39, 36.15], [-3.86, 5.44, 34.41], [-3.52, 2.42, 34.59], [-8.32, -6.15, 34.53], [-3.02, 9.99, 34.58], [-4.95, 3.68, 34.57], [-1.81, 3.44, 34.55], [-1.15, 0.37, 34.47], [-9.3, 2.78, 34.58], [-2.25, -0.07, 32.79], [-5.04, 7.91, 32.96], [-9.88, -0.64, 32.94], [-5.4, 0.4, 32.93], [-3.33, -1.83, 32.95], [-3.37, 8.93, 32.99], [-6.64, 1.78, 32.8], [-3.75, 1.37, 32.98], [-3.79, 5.53, 31.07], [-3.42, 2.64, 31.67], [-8.42, -6.27, 31.52], [-10.76, 1.91, 31.63], [-4.76, 3.82, 31.51], [-1.73, 3.29, 31.51], [-1.04, 0.27, 31.22], [-9.17, 2.73, 31.52]], "relaxed_positions_A": [[-4.75, -4.57, 6.85], [-6.34, -3.66, 8.42], [-4.75, -4.57, 9.98], [-6.33, -3.66, 13.03], [-4.75, -4.57, 14.59], [-6.33, -3.66, 16.15], [-4.75, -4.57, 19.24], [-6.33, -3.66, 20.8], [-4.75, -4.57, 22.36], [-6.34, -3.67, 25.4], [-4.75, -4.57, 26.98], [-6.33, -3.65, 28.54], [-6.33, -1.83, 6.85], [-7.92, -0.92, 8.42], [-6.33, -1.83, 9.98], [-7.92, -0.91, 13.03], [-6.33, -1.83, 14.59], [-7.92, -0.91, 16.15], [-6.33, -1.83, 19.24], [-7.92, -0.91, 20.8], [-6.33, -1.83, 22.36], [-7.91, -0.9, 25.4], [-6.32, -1.83, 26.96], [-7.9, -0.94, 28.52], [-7.92, 0.91, 6.85], [-9.5, 1.83, 8.42], [-7.92, 0.91, 9.98], [-9.5, 1.83, 13.03], [-7.92, 0.91, 14.59], [-9.5, 1.83, 16.15], [-7.92, 0.91, 19.24], [-9.5, 1.83, 20.8], [-7.92, 0.91, 22.36], [-9.5, 1.84, 25.43], [-7.92, 0.91, 26.98], [-9.51, 1.82, 28.55], [-3.17, -1.83, 6.85], [-4.75, -0.92, 8.42], [-3.17, -1.83, 9.98], [-4.75, -0.91, 13.03], [-3.17, -1.83, 14.59], [-4.75, -0.91, 16.15], [-3.17, -1.83, 19.24], [-4.75, -0.91, 20.8], [-3.17, -1.83, 22.36], [-4.74, -0.89, 25.4], [-3.16, -1.83, 26.94], [-4.73, -0.94, 28.53], [-4.75, 0.91, 6.85], [-6.34, 1.83, 8.42], [-4.75, 0.91, 9.98], [-6.33, 1.83, 13.03], [-4.75, 0.91, 14.59], [-6.33, 1.83, 16.15], [-4.75, 0.91, 19.24], [-6.33, 1.83, 20.8], [-4.75, 0.91, 22.36], [-6.33, 1.84, 25.45], [-4.74, 0.91, 27.01], [-6.34, 1.83, 28.57], [-6.33, 3.66, 6.85], [-7.92, 4.57, 8.42], [-6.33, 3.66, 9.98], [-7.92, 4.57, 13.03], [-6.33, 3.66, 14.59], [-7.92, 4.57, 16.15], [-6.33, 3.66, 19.24], [-7.92, 4.57, 20.8], [-6.33, 3.66, 22.36], [-7.92, 4.56, 25.44], [-6.34, 3.67, 27.01], [-7.91, 4.6, 28.58], [-1.58, 0.91, 6.85], [-3.17, 1.83, 8.42], [-1.58, 0.91, 9.98], [-3.17, 1.83, 13.03], [-1.58, 0.91, 14.59], [-3.17, 1.83, 16.15], [-1.58, 0.91, 19.24], [-3.17, 1.83, 20.8], [-1.58, 0.91, 22.36], [-3.16, 1.82, 25.45], [-1.58, 0.91, 27.02], [-3.16, 1.83, 28.58], [-3.17, 3.66, 6.85], [-4.75, 4.57, 8.42], [-3.17, 3.66, 9.98], [-4.75, 4.57, 13.03], [-3.17, 3.66, 14.59], [-4.75, 4.57, 16.15], [-3.17, 3.66, 19.24], [-4.75, 4.57, 20.8], [-3.17, 3.66, 22.36], [-4.75, 4.56, 25.42], [-3.16, 3.66, 26.99], [-4.74, 4.61, 28.52], [-4.75, 6.4, 6.85], [-6.34, 7.31, 8.42], [-4.75, 6.4, 9.98], [-6.33, 7.31, 13.03], [-4.75, 6.4, 14.59], [-6.33, 7.31, 16.15], [-4.75, 6.4, 19.24], [-6.33, 7.31, 20.8], [-4.75, 6.4, 22.36], [-6.34, 7.31, 25.38], [-4.75, 6.41, 26.94], [-6.33, 7.32, 28.51], [-9.5, 3.66, 6.85], [-7.92, -6.4, 8.42], [-9.5, 3.66, 9.98], [-7.92, -6.4, 13.03], [-9.5, 3.66, 14.59], [-7.92, -6.4, 16.15], [-9.5, 3.66, 19.24], [-7.92, -6.4, 20.8], [-9.5, 3.66, 22.36], [-7.91, -6.41, 25.45], [-9.49, 3.66, 27.01], [-7.91, -6.38, 28.57], [-7.92, -4.57, 6.85], [-1.58, 4.57, 8.42], [-7.92, -4.57, 9.98], [-1.58, 4.57, 13.03], [-7.92, -4.57, 14.59], [-1.58, 4.57, 16.15], [-7.92, -4.57, 19.24], [-1.58, 4.57, 20.8], [-7.92, -4.57, 22.36], [-1.58, 4.56, 25.41], [-7.92, -4.56, 26.98], [-1.58, 4.6, 28.54], [-9.5, -1.83, 6.85], [-3.17, 7.31, 8.42], [-9.5, -1.83, 9.98], [-3.17, 7.31, 13.03], [-9.5, -1.83, 14.59], [-3.17, 7.31, 16.15], [-9.5, -1.83, 19.24], [-3.17, 7.31, 20.8], [-9.5, -1.83, 22.36], [-3.16, 7.33, 25.4], [-9.5, -1.83, 26.96], [-3.17, 7.3, 28.54], [-3.17, 9.14, 6.85], [-1.58, -0.92, 8.42], [-3.17, 9.14, 9.98], [-1.58, -0.91, 13.03], [-3.17, 9.14, 14.59], [-1.58, -0.91, 16.15], [-3.17, 9.14, 19.24], [-1.58, -0.91, 20.8], [-3.17, 9.14, 22.36], [-1.57, -0.89, 25.41], [-3.17, 9.14, 26.98], [-1.6, -0.94, 28.54], [-6.17, -4.13, 49.2], [-9.01, 4.03, 48.61], [-6.16, 3.37, 48.75], [-9.24, -3.53, 48.73], [-7.22, -5.83, 48.89], [-7.35, 4.74, 48.85], [-2.68, 5.81, 49.13], [-7.6, -2.81, 48.85], [-7.82, 1.29, 47.53], [-7.43, -1.71, 47.39], [-4.35, -2.01, 47.42], [-7.0, 5.88, 47.39], [-8.9, -0.48, 47.39], [-5.77, -0.66, 47.38], [-5.09, -3.72, 47.5], [-5.35, 6.86, 47.34], [-6.25, -4.14, 45.85], [-9.08, 3.8, 45.74], [-5.96, 3.43, 45.78], [-1.46, 4.49, 45.75], [-7.34, -5.91, 45.78], [-7.37, 4.8, 45.78], [-2.76, 5.85, 45.84], [-7.74, -2.71, 45.76], [-7.86, 1.34, 44.19], [-7.51, -1.68, 44.19], [-4.38, -2.05, 44.19], [-7.02, 5.85, 44.19], [-8.94, -0.43, 44.19], [-5.79, -0.7, 44.19], [-5.12, -3.76, 44.19], [-5.39, 6.9, 44.19], [-6.27, -4.14, 42.59], [-9.09, 3.8, 42.59], [-5.96, 3.43, 42.59], [-1.48, 4.47, 42.59], [-7.36, -5.91, 42.59], [-7.38, 4.79, 42.59], [-2.75, 5.84, 42.59], [-7.77, -2.7, 42.59], [-7.86, 1.34, 40.98], [-7.51, -1.68, 40.98], [-4.38, -2.05, 40.99], [-7.02, 5.85, 40.98], [-8.94, -0.43, 40.98], [-5.79, -0.7, 40.98], [-5.12, -3.76, 40.98], [-5.39, 6.9, 40.98], [-6.27, -4.14, 39.38], [-9.09, 3.8, 39.38], [-5.96, 3.43, 39.38], [-1.48, 4.47, 39.38], [-7.36, -5.91, 39.38], [-7.38, 4.79, 39.38], [-2.75, 5.84, 39.38], [-7.77, -2.7, 39.38], [-7.86, 1.34, 37.78], [-7.51, -1.68, 37.78], [-4.38, -2.05, 37.78], [-7.02, 5.85, 37.78], [-8.94, -0.43, 37.78], [-5.79, -0.7, 37.78], [-5.12, -3.76, 37.78], [-5.39, 6.9, 37.78], [-6.25, -4.16, 36.14], [-9.08, 3.8, 36.19], [-5.97, 3.44, 36.18], [-1.48, 4.49, 36.19], [-7.35, -5.92, 36.18], [-7.38, 4.81, 36.18], [-2.77, 5.85, 36.14], [-7.75, -2.73, 36.2], [-7.82, 1.32, 34.46], [-7.49, -1.69, 34.65], [-4.38, -2.03, 34.59], [-6.98, 5.89, 34.61], [-8.92, -0.45, 34.62], [-5.79, -0.67, 34.6], [-5.12, -3.74, 34.5], [-5.34, 6.89, 34.61], [-6.22, -4.18, 32.83], [-8.99, 3.8, 33.02], [-5.91, 3.48, 32.97], [-1.43, 4.51, 32.96], [-7.28, -5.95, 33.0], [-7.32, 4.83, 33.02], [-2.67, 5.89, 32.83], [-7.71, -2.74, 33.03], [-7.73, 1.44, 31.14], [-7.42, -1.41, 31.78], [-4.54, -2.1, 31.62], [-6.84, 6.05, 31.66], [-8.77, -0.25, 31.55], [-5.75, -0.76, 31.55], [-5.01, -3.79, 31.23], [-5.21, 6.79, 31.55], [-2.21, -0.01, 49.2], [-5.05, 8.14, 48.61], [-2.2, 7.48, 48.75], [-5.28, 0.59, 48.73], [-3.26, -1.71, 48.89], [-3.39, 8.85, 48.85], [-6.64, 1.69, 49.13], [-3.64, 1.3, 48.85], [-3.86, 5.4, 47.53], [-3.47, 2.41, 47.39], [-8.31, -6.12, 47.42], [-3.04, 9.99, 47.39], [-4.94, 3.64, 47.39], [-1.81, 3.45, 47.38], [-1.14, 0.39, 47.5], [-9.31, 2.74, 47.34], [-2.29, -0.03, 45.85], [-5.12, 7.92, 45.74], [-9.92, -0.68, 45.78], [-5.42, 0.38, 45.75], [-3.38, -1.8, 45.78], [-3.41, 8.92, 45.78], [-6.72, 1.73, 45.84], [-3.78, 1.41, 45.76], [-3.9, 5.46, 44.19], [-3.55, 2.43, 44.19], [-8.34, -6.17, 44.19], [-3.06, 9.96, 44.19], [-4.99, 3.69, 44.19], [-1.83, 3.42, 44.19], [-1.16, 0.36, 44.19], [-9.35, 2.79, 44.19], [-2.31, -0.03, 42.59], [-5.13, 7.92, 42.59], [-9.92, -0.68, 42.59], [-5.44, 0.36, 42.59], [-3.4, -1.8, 42.59], [-3.42, 8.91, 42.59], [-6.7, 1.73, 42.59], [-3.81, 1.41, 42.59], [-3.9, 5.46, 40.98], [-3.55, 2.43, 40.98], [-8.34, -6.17, 40.99], [-3.06, 9.96, 40.98], [-4.99, 3.69, 40.98], [-1.83, 3.42, 40.98], [-1.16, 0.36, 40.98], [-9.35, 2.79, 40.98], [-2.31, -0.03, 39.38], [-5.13, 7.92, 39.38], [-9.92, -0.68, 39.38], [-5.44, 0.36, 39.38], [-3.4, -1.8, 39.38], [-3.42, 8.91, 39.38], [-6.7, 1.73, 39.38], [-3.81, 1.41, 39.38], [-3.9, 5.46, 37.78], [-3.55, 2.43, 37.78], [-8.34, -6.17, 37.78], [-3.06, 9.96, 37.78], [-4.99, 3.69, 37.78], [-1.83, 3.42, 37.78], [-1.16, 0.36, 37.78], [-9.35, 2.79, 37.78], [-2.29, -0.05, 36.14], [-5.12, 7.91, 36.19], [-9.94, -0.67, 36.18], [-5.44, 0.38, 36.19], [-3.39, -1.81, 36.18], [-3.42, 8.92, 36.18], [-6.73, 1.74, 36.14], [-3.79, 1.38, 36.2], [-3.85, 5.44, 34.46], [-3.52, 2.42, 34.64], [-8.33, -6.15, 34.59], [-3.02, 10.0, 34.62], [-4.95, 3.67, 34.62], [-1.82, 3.44, 34.59], [-1.16, 0.38, 34.51], [-9.3, 2.77, 34.62], [-2.25, -0.08, 32.83], [-5.04, 7.9, 33.01], [-9.89, -0.63, 32.98], [-5.39, 0.41, 32.98], [-3.33, -1.84, 32.99], [-3.38, 8.94, 33.02], [-6.64, 1.78, 32.84], [-3.74, 1.36, 33.03], [-3.77, 5.52, 31.12], [-3.42, 2.65, 31.75], [-8.45, -6.25, 31.59], [-10.77, 1.93, 31.68], [-4.78, 3.81, 31.55], [-1.75, 3.32, 31.54], [-1.04, 0.29, 31.24], [-9.16, 2.72, 31.56]], "largest_force_eV_per_A": 0.036}, "run_times": ["structure search with the learned potential PET-MAD and D3 (348 atoms): 1,164 s on 16 vCPUs (AMD EPYC).", "r²SCAN+rVV10 potentials and edges of a bulk crystal in our DFT code, 2 runs (6 to 8 atoms): 4 to 7 s each on 16 vCPUs (AMD EPYC).", "HSE06 band edges of a bulk crystal in our DFT code, 2 runs (6 to 8 atoms): 8 to 10 s each on 16 vCPUs (AMD EPYC).", "r²SCAN+rVV10 relaxation of a slab in our DFT code, 3 runs (156 to 348 atoms): 84 to 1,482 s each on 16 vCPUs (Intel Xeon).", "r²SCAN+rVV10 single point of a slab in our DFT code, 3 runs (156 to 348 atoms): 49 to 381 s each on 16 vCPUs (AMD EPYC, Intel Xeon)."]}